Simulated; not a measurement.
{"formula": "LaPd4Sb", "space_group": "Cmmm", "property": "Bader charges", "method": {"name": "r²SCAN, with Bader's analysis of the density", "program": "our DFT code", "known_error": "In our tests on over 100 crystals, our DFT code's and VASP's mean charges of an element differed by 0.01 e in the median, and by about 0.3 e at most, in perchlorates, where our DFT code's match a calculation with all the electrons."}, "notes": ["A Bader charge is not an oxidation state: in a salt it's usually smaller, and in an alloy it also counts how the atoms share the space.", "Our own script averages the atoms' charges, and gives any maximum of the density on a bond between two like atoms of a non-metal or metalloid to those atoms.", "Electrons between the atoms, as in an electride, count as an atom's unless the density has a maximum there.", "The values leave out spin–orbit coupling."], "values": {"mean_charges_e": {"La": 1.68, "Pd": -0.46, "Sb": 0.16}, "mean_basin_volumes_Å3": {"La": 21.5, "Pd": 18.7, "Sb": 20.8}}, "structure": {"cell": {"a": 5.596, "b": 9.062, "c": 4.61}, "sites": [["La", "2a", 0, 0, 0], ["Pd", "4f", 0.25, 0.25, 0.5], ["Pd", "4i", 0, 0.3338, 0], ["Sb", "2c", 0.5, 0, 0.5]], "relaxed_in": "r²SCAN", "starting_structure": "a guess, made by putting other elements into another crystal's structure, and relaxing or resizing it with learned potentials"}, "ground_state": {"method": "r²SCAN", "program": "our DFT code", "energy_above_hull_meV_per_atom": 0, "magnetic_order": "none"}, "run_times": {"this_property": ["Our DFT code, r²SCAN single point with Bader charges (6 atoms, 768 k-points): 26 s on 4 vCPUs (AMD EPYC)."]}}